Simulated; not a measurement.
{"series": "Adsorption of EtOH on monoclinic HfO₂(001), beyond DFT", "what_changes": "how the surface is ended", "about": "These values are gathered from the members' own records, and the series may have further members that aren't given here. A pair of members is compared in the methods that have both. The methods disagree on it if two put it in opposite orders, each by more than any stated margin, and it's otherwise too close to tell if one is within that margin. Signs are counted likewise. A percentage is null where the mean size is within the margin. Agreement between methods doesn't show that they're right.", "quantities": [{"quantity": "adsorption energy, in eV", "methods_and_checks": ["Plane-wave PAW DFT, with one adsorbate in a periodic slab's cell. A learned potential proposed the poses, r²SCAN+rVV10 relaxed the best, and the other functionals took its lowest structure, which they relaxed again on metals and left as it was elsewhere, so another form may be lower in them. Each value is for the lowest structure found in which the adsorbate stays whole, counted from the clean slab and the free adsorbate, and is negative for binding. A member that reacted in every start, or in effect in its lowest structure, is missing. Reactions weren't searched for and no barrier was calculated, so a member with no remark on a lower product may be only metastable too. Members can also differ in their cell, as each one's coverage shows, and unlike surfaces in their slab's thickness and in how fully they're ended. The methods beyond DFT are single points on r²SCAN+rVV10's structures. The RPA takes the whole slab and PBEsol's orbitals, and rSE adds renormalised single excitations. A CCSD(T)-corrected value is RPA+rSE's on the slab, or failing that r²SCAN+rVV10's, plus CCSD(T)'s difference from it on a capped cluster."], "members": [{"member": "bare monoclinic HfO₂(001)", "note": "0.9 per nm²; O bonded to the surface's Hf at 2.32 Å, hydrogen-bonded; counted from a metastable form of the clean slab; the search also met a lower product of a reaction, at -2.78 eV in r²SCAN+rVV10; in RPA+rSE its class is unchecked against measurements", "RPA+rSE": -1.9, "RPA": -1.7, "r²SCAN+rVV10": -1.87, "rev-vdW-DF2": -1.62, "RPBE-D3": -1.35, "HSE06-D3": -1.77, "ωB97M-V": -1.88}, {"member": "fluorinated monoclinic HfO₂(001), with 7.6 bridging F per nm²", "note": "0.9 per nm²; O bonded to the surface's Hf at 2.23 Å, hydrogen-bonded; counted from a metastable form of the clean slab; in r²SCAN+rVV10 its class is unchecked against measurements; in RPA+rSE its class is unchecked against measurements", "RPA+rSE": -1.61, "RPA": -1.45, "r²SCAN+rVV10": -1.6, "rev-vdW-DF2": -1.4, "RPBE-D3": -1.26, "HSE06-D3": -1.51, "ωB97M-V": -1.61}, {"member": "aminated monoclinic HfO₂(001), with 3.8 bridging NH₂ and 3.8 bridging OH per nm²", "note": "0.9 per nm²; O bonded to the surface's Hf at 2.37 Å, hydrogen-bonded; counted from a metastable form of the clean slab; in r²SCAN+rVV10 its class is unchecked against measurements; in RPA+rSE its class is unchecked against measurements", "RPA+rSE": -1.1, "RPA": -0.92, "r²SCAN+rVV10": -1.1, "rev-vdW-DF2": -0.93, "RPBE-D3": -0.81, "HSE06-D3": -1.03, "ωB97M-V": -1.11}, {"member": "hydroxylated monoclinic HfO₂(001), with 7.6 bridging OH per nm²", "note": "0.9 per nm²; O bonded to the surface's Hf at 2.35 Å, hydrogen-bonded; in r²SCAN+rVV10 its class is unchecked against measurements; in RPA+rSE its class is unchecked against measurements", "RPA+rSE": -1.23, "RPA": -1.04, "r²SCAN+rVV10": -1.22, "rev-vdW-DF2": -1.04, "RPBE-D3": -0.95, "HSE06-D3": -1.13, "ωB97M-V": -1.23}], "agreement": {"margin": 0.05, "all methods": {"on_each_member's_sign": {"agree": 4, "disagree": 0}, "on_each_pair's_order": {"agree": 6, "disagree": 0}}, "RPA against RPA+rSE": {"on_each_member's_sign": {"agree": 4, "disagree": 0}, "on_each_pair's_order": {"agree": 6, "disagree": 0}, "mean_difference": 0.183, "mean_absolute_difference_as_percent_of_the_mean_size": 12.5, "mean_absolute_difference_in_changes_between_members_as_percent_of_their_mean_size": 4.7}, "r²SCAN+rVV10 against RPA+rSE": {"on_each_member's_sign": {"agree": 4, "disagree": 0}, "on_each_pair's_order": {"agree": 6, "disagree": 0}, "mean_difference": 0.0125, "mean_absolute_difference_as_percent_of_the_mean_size": 0.9, "mean_absolute_difference_in_changes_between_members_as_percent_of_their_mean_size": 3.2}, "rev-vdW-DF2 against RPA+rSE": {"on_each_member's_sign": {"agree": 4, "disagree": 0}, "on_each_pair's_order": {"agree": 6, "disagree": 0}, "mean_difference": 0.212, "mean_absolute_difference_as_percent_of_the_mean_size": 14.6, "mean_absolute_difference_in_changes_between_members_as_percent_of_their_mean_size": 12.6}, "RPBE-D3 against RPA+rSE": {"on_each_member's_sign": {"agree": 4, "disagree": 0}, "on_each_pair's_order": {"agree": 6, "disagree": 0}, "mean_difference": 0.367, "mean_absolute_difference_as_percent_of_the_mean_size": 25.2, "mean_absolute_difference_in_changes_between_members_as_percent_of_their_mean_size": 31.3}, "HSE06-D3 against RPA+rSE": {"on_each_member's_sign": {"agree": 4, "disagree": 0}, "on_each_pair's_order": {"agree": 6, "disagree": 0}, "mean_difference": 0.1, "mean_absolute_difference_as_percent_of_the_mean_size": 6.8, "mean_absolute_difference_in_changes_between_members_as_percent_of_their_mean_size": 6.5}, "ωB97M-V against RPA+rSE": {"on_each_member's_sign": {"agree": 4, "disagree": 0}, "on_each_pair's_order": {"agree": 6, "disagree": 0}, "mean_difference": 0.0025, "mean_absolute_difference_as_percent_of_the_mean_size": 0.5, "mean_absolute_difference_in_changes_between_members_as_percent_of_their_mean_size": 3.2}}}]}